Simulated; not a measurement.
{"series": "Core-level shifts of the host's atoms around a guest on a site of Ga next to an interstitial F in wurtzite GaN", "what_changes": "the guest and the charge, and with them at times the shape or the kind of site", "about": "These values are gathered from the members' own records, and the series may have further members that aren't given here. A pair of members is compared in the methods that have both. The methods disagree on it if two put it in opposite orders, each by more than any stated margin, and it's otherwise too close to tell if one is within that margin. Signs are counted likewise. A percentage is null where the mean size is within the margin. Agreement between methods doesn't show that they're right.", "quantities": [{"quantity": "the N 1s shift of any N that is bonded to H, or else of the defect's own N, or else of the one whose bonds it changes most, or if our count of bonds finds none, of the one within 5.5 Å that has the largest initial-state shift, against its own site in the perfect crystal (or, if it's on none, the mean of the sites), in eV", "methods_and_checks": ["Each is a ΔSCF shift in VASP, with a whole core hole, on r²SCAN's structure in a cell of 156 sites, and is positive for a higher binding energy. A small v is a vacancy. This method missed its lab check: r²SCAN's shifts of hosts' atoms were a mean 56% off those measured for the same bonds at surfaces, at interfaces and in films, mostly too large at charged defects and too small at neutral ones, and its shifts of guests were 89% off. That of Si–H in silicon had the wrong sign, and no metal's line was checked."], "members": [{"member": "Al_Ga–F_i(-1)", "note": "The N is on or near a site of its own, 2.0 Å from the nearest part of the defect, and has 3 Ga at 1.91 to 2.01 Å, 1 Al at 1.96 Å and 1 F at 2.36 Å.", "r²SCAN": -0.89, "HSE06": -0.9, "PBEsol": -0.87}, {"member": "B_Ga–F_i(-1)", "note": "The N is on or near a site of its own, 1.6 Å from the nearest part of the defect, and has 1 B at 1.63 Å and 3 Ga at 1.93 to 2.01 Å.", "r²SCAN": -0.14, "HSE06": -0.14, "PBEsol": -0.15}, {"member": "Be_Ga–F_i(0)", "note": "The N is on or near a site of its own, 1.5 Å from the nearest part of the defect, and has 1 F at 1.54 Å and 3 Ga at 1.94 to 2.00 Å. With the hole the far atoms feel only part of the charge that they do of a hole in the perfect crystal (65% in r²SCAN and 64% in PBEsol). So some charge may have fallen towards that hole, or another final state may lie close by, and this shift is less sure.", "r²SCAN": 1.89, "HSE06": 2.35, "PBEsol": 1.65}, {"member": "Ca_Ga–F_i(-2)", "note": "The N is on or near a site of its own, 2.3 Å from the nearest part of the defect, and has 3 Ga at 1.86 to 1.92 Å and 1 Ca at 2.29 Å.", "r²SCAN": -1.96, "HSE06": -2.0, "PBEsol": -1.91}, {"member": "Ge_Ga–F_i(0)", "note": "The N is on or near a site of its own, 1.9 Å from the nearest part of the defect, and has 1 Ge at 1.92 Å and 3 Ga at 1.98 Å. Another N's initial-state shift in r²SCAN is the other way, -0.40 eV against this one's +0.48.", "r²SCAN": 0.41, "HSE06": 0.42, "PBEsol": 0.38}, {"member": "In_Ga–F_i(-1)", "note": "The N is on or near a site of its own, 2.1 Å from the nearest part of the defect, and has 3 Ga at 1.87 to 1.99 Å, 1 In at 2.13 Å and 1 F at 2.33 Å.", "r²SCAN": -0.96, "HSE06": -0.96, "PBEsol": -0.91}, {"member": "Li_Ga–F_i(-1)", "note": "The N is on or near a site of its own, 1.5 Å from the nearest part of the defect, and has 1 F at 1.49 Å and 3 Ga at 1.95 to 1.99 Å. Another N's initial-state shift in r²SCAN is the other way, -1.69 eV against this one's +1.73.", "r²SCAN": 1.68, "HSE06": 2.0, "PBEsol": 1.47}, {"member": "Mg_Ga–F_i(-2)", "note": "The N is on or near a site of its own, 2.1 Å from the nearest part of the defect, and has 3 Ga at 1.87 to 1.94 Å and 1 Mg at 2.11 Å.", "r²SCAN": -1.8, "HSE06": -1.84, "PBEsol": -1.76}, {"member": "Mg_Ga–F_i(0)", "note": "The N is on or near a site of its own, 1.5 Å from the nearest part of the defect, and has 1 F at 1.51 Å and 3 Ga at 1.96 to 2.01 Å. With the hole the far atoms feel only part of the charge that they do of a hole in the perfect crystal (63% in r²SCAN and 61% in PBEsol). So some charge may have fallen towards that hole, or another final state may lie close by, and this shift is less sure.", "r²SCAN": 2.18, "HSE06": 2.59, "PBEsol": 1.93}, {"member": "Sc_Ga–F_i(-1)", "note": "The N is on or near a site of its own, 2.1 Å from the nearest part of the defect, and has 3 Ga at 1.90 to 1.97 Å and 1 Sc at 2.11 Å.", "r²SCAN": -1.11, "HSE06": -1.13, "PBEsol": -1.09}, {"member": "Si_Ga–F_i(0)", "note": "The N is on or near a site of its own, 1.8 Å from the nearest part of the defect, and has 1 Si at 1.83 Å, 3 Ga at 1.95 to 2.09 Å and 1 F at 2.30 Å.", "r²SCAN": 0.07, "HSE06": 0.07, "PBEsol": 0.05}, {"member": "Sn_Ga–F_i(0)", "note": "The N is on or near a site of its own, 2.1 Å from the nearest part of the defect, and has 3 Ga at 1.96 to 1.97 Å and 1 Sn at 2.06 Å. Another N's initial-state shift in r²SCAN is the other way, -0.40 eV against this one's +0.41.", "r²SCAN": 0.31, "HSE06": 0.33, "PBEsol": 0.28}, {"member": "Zn_Ga–F_i(0)", "note": "The N is on or near a site of its own, 1.5 Å from the nearest part of the defect, and has 1 F at 1.53 Å and 3 Ga at 1.94 to 2.00 Å. With the hole the far atoms feel only part of the charge that they do of a hole in the perfect crystal (63% in r²SCAN and 64% in PBEsol). So some charge may have fallen towards that hole, or another final state may lie close by, and this shift is less sure.", "r²SCAN": 1.84, "HSE06": 2.26, "PBEsol": 1.61}], "agreement": {"margin": 0.1, "all methods": {"on_each_member's_sign": {"agree": 12, "disagree": 0, "too_close_to_tell": 1}, "on_each_pair's_order": {"agree": 75, "disagree": 0, "too_close_to_tell": 3}}, "HSE06 against r²SCAN": {"on_each_member's_sign": {"agree": 12, "disagree": 0, "too_close_to_tell": 1}, "on_each_pair's_order": {"agree": 75, "disagree": 0, "too_close_to_tell": 3}, "mean_difference": 0.118, "mean_absolute_difference_as_percent_of_the_mean_size": 11.5, "mean_absolute_difference_in_changes_between_members_as_percent_of_their_mean_size": 12.2}, "PBEsol against r²SCAN": {"on_each_member's_sign": {"agree": 12, "disagree": 0, "too_close_to_tell": 1}, "on_each_pair's_order": {"agree": 75, "disagree": 0, "too_close_to_tell": 3}, "mean_difference": -0.0646, "mean_absolute_difference_as_percent_of_the_mean_size": 7.9, "mean_absolute_difference_in_changes_between_members_as_percent_of_their_mean_size": 7.8}}}]}